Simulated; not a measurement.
{"reaction": "RhH(CO)4 + Zn(C2H5)2 → Rh(C2H5)(CO)4 + ZnH(C2H5)", "what": "Exchange of ligands in the gas: H on Rh changes places with C2H5 on the Zn of Zn(C2H5)2.", "about": "One reaction of two uncharged molecules in the gas. The first is a precursor for atomic layer or chemical vapour deposition, a fragment of one or the product of its earlier exchanges, and the other a co-reactant, etchant, by-product or radical that it may meet. Such reactions run where doses overlap, and are only analogues of those on a surface. The reaction was listed by rule, so the same pair may react faster in another way, and its molecules may never have been made. Each is taken as a monomer, though some, such as BH3 and many of Al's, dimerise. Formulas show which atoms are joined, and no multiple bonds.", "method": {"program": "PySCF 2.15.1, in Gaussian basis sets with density fitting. Elements beyond Kr have scalar-relativistic core potentials, and lighter ones no relativity.", "search": "The learned potential OrbMol-v2 searched each molecule's shapes, conformers and spins. It sought the path from random guesses with the bonds half made, and by drawing the free molecules together, and followed each saddle down on both sides. Isomers of one complex are taken to interconvert freely.", "structures": "The lowest few forms of each molecule and the lowest path's saddles were relaxed in ωB97X-D3(BJ), in def2-TZVP with def2-SVP on C and H. So were that path's intermediates, and the reactants' complex and the deepest one where the potential binds them by over 34 kJ/mol, in one whole spin. That functional also gave the harmonic vibrations (by finite differences), the dipoles, the Mayer bond orders and the Hirshfeld charges, whose free atoms are spherical, spin-restricted Hartree–Fock ones.", "energies": "Single points on those structures in def2-TZVPD, with no counterpoise correction. ωB97M-V is the main method, and each molecule has the spin that is lowest in it. Open shells are unrestricted, and so is a singlet saddle, pair's complex or molecule with a partly filled d shell, where ωB97X-D3(BJ) finds that lower. Those states were tested for stability only in that functional, from which the others start. The d⁰ molecules of Cr, Ru and Os were tested too, unless a doubt says otherwise, but are taken as open shells only where all four functionals prefer that by 8 kJ/mol or more, since exact exchange favours it. Other singlet molecules are restricted and untested. r²SCAN has no exact exchange, and usually puts barriers too low. Spin–orbit coupling is left out, but for the levels of free O, OH and halogen atoms, which are from separate first-order PBE0 runs in our DFT code.", "CCSD(T)": "On restricted Hartree–Fock orbitals with a frozen core, in def2-TZVPP, plus MP2's change on going to def2-QZVPP. It isn't extrapolated to a complete basis. Transition metals' outer s and p shells, and the d shells of Ga to Br and In to I, are correlated in these valence bases with no counterpoise correction, which overbinds their saddles and complexes (by up to 26 kJ/mol, or 39%, in a few tests in MP2).", "thermal_terms": "Ideal gases at 1 bar, of rigid rotors with unscaled harmonic vibrations, each in one conformer. The entropy of modes under about 100 cm⁻¹ is damped by Grimme's formula. All the methods share these terms."}, "known_errors": ["Against measurements on small molecules, ωB97M-V missed three of our five marks. Its reaction enthalpies are off by 7 kJ/mol on average (8%) in 27 cases with no transition metal, which passed, and by 20 (24%) in 14 with one, which missed. Its 16 rates of abstraction are off threefold on average, which passed. Its 12 other rates are off twentyfold, and their changes between like cases by 106%, which missed. The worst are its only two of transition metals: Ti(NMe2)4 with NH3 is ten million times too slow, for no known reason, and Fe(CO)4 with H2, which changes spin, 20,000 times too fast. Its 20 activation energies are off by 7 kJ/mol (42%), which missed. In that order CCSD(T), which lacks that Ti case, is off by 6%, 16%, elevenfold, eightfold and 21%. Four more cases have no calculated rate. Nearly all the rates are of silanes and germanes, and none is of Mo, W, Ru, Rh or Ir, nor of an exchange between centres, a silylation, an addition to an oxo or a transfer of O.", "In 47 random cases with a rate, most of them small, a separate search from other random starts gave one over ten times higher in 1 (2%), by 300,000 times, and over ten times lower in 2.", "DFT refines only the potential's lowest saddle for a stage, unless that fails. "], "molecules": {"RhH(CO)4": {"spin": "singlet", "reacting_bonds": ["Rh–H 1.58 Å, order 0.78"], "charges_e": ["Rh +0.16"], "dipole_D": 0.74, "symmetry_number": 3}, "Zn(C2H5)2": {"spin": "singlet", "reacting_bonds": ["Zn–C 1.96 Å, order 0.97"], "charges_e": ["Zn +0.48"], "dipole_D": 0.13, "symmetry_number": 2}, "Rh(C2H5)(CO)4": {"spin": "singlet", "reacting_bonds": ["Rh–C 2.14 Å, order 0.86"], "charges_e": ["Rh +0.21"], "dipole_D": 0.24, "symmetry_number": 1}, "ZnH(C2H5)": {"spin": "singlet", "reacting_bonds": ["Zn–H 1.54 Å, order 0.94"], "charges_e": ["Zn +0.41"], "dipole_D": 0.54, "symmetry_number": 1}}, "reaction_enthalpy_at_298_K_kJ_mol": {"ωB97M-V": 43.2, "PW6B95-D3(BJ)": 41.4, "PBE0-D3(BJ)": 43.6, "r²SCAN-D4": 38.3, "CCSD(T)": 44.3, "range": "6.0 kJ/mol, 14% of their mean size", "signs": "agree"}, "of_which_zero_point_kJ_mol": -0.3, "reaction_entropy_at_298_K_J_mol_K": -11.9, "ωB97M-V_reaction_free_energy_at_1_bar_kJ_mol": {"100 °C": 47.3, "200 °C": 47.9, "300 °C": 48.4, "400 °C": 48.8}, "paths": [{"whole_spin": "singlet", "tries": 256, "path": "The lowest found, which DFT didn't confirm whole, so it has no rate. A lower one may exist.", "another_search": "Those tries were in two searches, of which the other found no path.", "stages": [{"no_saddle_in_DFT": "The potential has one between the reactants' complex and the products' complex. DFT converged one from it, but its descents didn't reach those minima.", "electronic_energy_of_the_potentials_saddle_over_the_free_reactants_kJ_mol": {"ωB97M-V": 212.2, "PW6B95-D3(BJ)": 201.5, "PBE0-D3(BJ)": 218.1, "r²SCAN-D4": 214.7, "range": "16.6 kJ/mol, 8% of their mean size", "signs": "agree"}}]}], "run_times": ["search over shapes, conformers and spins, with the learned potential OrbMol-v2, 4 runs (9 to 16 atoms): 17 to 101 s each on 4 vCPUs (AMD EPYC, Intel Xeon).", "ωB97X-D3(BJ) relaxations and vibrations, and single points in four functionals, in PySCF, 3 runs (10 to 16 atoms): 303 to 2,072 s each on 8 vCPUs (AMD EPYC).", "ωB97X-D3(BJ) relaxations and vibrations, and single points in four functionals, in PySCF (9 atoms): 127 s on 4 vCPUs (AMD EPYC).", "search for a reaction's path, with the learned potential OrbMol-v2, 2 runs (25 atoms): 805 to 2,612 s each on 16 vCPUs (AMD EPYC, Intel Xeon).", "ωB97X-D3(BJ) saddle search and vibrations, and single points in four functionals, in PySCF (25 atoms): 38,184 s on 16 vCPUs (AMD EPYC).", "CCSD(T) in a triple-zeta basis, and MP2 in that and a quadruple-zeta one, in PySCF, 2 runs (10 to 15 atoms): 1,568 to 1,965 s each on 16 vCPUs (AMD EPYC).", "CCSD(T) in a triple-zeta basis, and MP2 in that and a quadruple-zeta one, in PySCF (16 atoms): 9,197 s on 32 vCPUs (AMD EPYC).", "CCSD(T) in a triple-zeta basis, and MP2 in that and a quadruple-zeta one, in PySCF (9 atoms): 245 s on 8 vCPUs (AMD EPYC)."]}